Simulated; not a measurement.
{"film": "amorphous In–Ga oxide (In:Ga = 2:1)", "defect": "an oxygen vacancy", "series": "Oxygen vacancies in amorphous In–Ga oxide (In:Ga = 2:1), from site to site", "method": "Plane-wave PAW DFT in our DFT code, at the one k-point (¼, ¼, ¼) and at the film's own fixed lattice. r²SCAN found the structures, with the middle of a smooth cutoff at 330 eV in the searches and then at 540 eV. HSE06, DD-PBE0 and HISS are single points at those structures, at 510 eV. DD-PBE0 has 1/ε∞ = 0.259 of exact exchange, by the film's calculated ε∞, and HISS is a double range-separated hybrid. An even number of electrons was relaxed without spin, and then tested for a lower magnetic state in r²SCAN, but in the hybrids only at saddles with a narrow gap. \"HSE06, relaxed\" is no single point, but has each structure converged again in HSE06. At each charge DFT relaxed starting structures about the site, and for a full shell that stayed there a learned potential proposed more. The lowest form at the site was taken, which needn't be the lowest in the cell. Where hops were searched, it then settled, step by step, into any lower minimum that it reaches with its electrons kept, either over less than 0.2 eV or, if that minimum is no hop away, by a way no higher than its lowest hop. Values are for the settled form unless they say otherwise. A vacancy lies at that O site of the perfect film which is left over when all O are matched to those by the least movement, so it can move while trapped electrons stay on some of the same metals. An ionised one often settles at another site, and its main level then includes that move. Annealing, which wasn't done, would let an ionised one find lower sites and the glass close up further about it, and so raise its levels. A hop moves an O or H by over 1.5 Å to another site, or changes what an H is bonded to. It keeps any trapped electrons at every minimum and saddle on its way, and in r²SCAN has a barrier back of at least 0.15 eV. Its barrier is r²SCAN's highest saddle over the start, with no zero-point energy or correction for images. Where it has several, those within 0.1 eV of that one were tested too, and some lower ones, as where its prefactor is large. Its rate adds the waiting time over any of them that lengthens the wait by a quarter or more in some method. An untested one may still be the slowest. A rate is along that one way, and counts no time in any minimum but the start. A hop's end may fall further. A single hop may be undone, so these aren't the activation energies of diffusion. Climbing-image nudged elastic bands (NEBs) ran towards the likeliest neighbouring minima. A saddle was sought at each hump, and any that converged was relaxed down both sides, until saddles, or NEBs with no hump, joined the two ends, or a few rounds had run. The lowest hops found are given, with each sort of end in turn. Rates are from harmonic transition-state theory with quantum modes and no thermal expansion, times Skodje and Truhlar's tunnelling factor for a parabolic barrier. A prefactor is one saddle's rate divided by exp(−barrier/kT), so it includes the zero-point energy, which the barrier leaves out. Every method's rate has r²SCAN's prefactor, in which any other mode within 15 cm⁻¹ of zero counts as 15. The modes are the whole cell's, at the lower cutoff. Structures and charges are r²SCAN's. In, Ga and Zn count as bonded to O within 2.65, 2.35 and 2.5 Å, and to H within 2.45, 2.2 and 2.25. A bond to O is broken or made if it passes that by 0.15 Å on both sides. Coordinates are in Å from the O, the vacant site, the H or the middle of two H.", "film's_making": "The film is modelled by 8 cubic, periodic and stoichiometric cells of 180 atoms, with no surface and no hydrogen of their own. A learned potential cooled each from a melt, at 10 K/ps from 1,900 to 700 K, at no pressure. r²SCAN relaxed the cells to zero pressure, though a cube keeps a shear stress of about 1 GPa, and aged them: it put a vacancy (neutral, and +2) or a proton at each O, or a hydride beside each metal atom, relaxed, undid that and relaxed again, and kept any form that was over 0.04 eV lower with no O–O or metal–metal bond. A wider search can still find lower ones. A sputtered or ALD film isn't made so, and its structure may differ.", "known_errors": "At 34 sites r²SCAN's search was repeated with twice the effort and another seed. Of their 50 lowest barriers, 37 stayed within 0.05 eV. The rest moved by a median of 24%, and three several-fold, mostly as the defect began in another form. At the full cutoff and with opposite finite differences, 12 hops' r²SCAN prefactors moved by 0.08 of a decade (root mean square; 20%), but the harmonic approximation itself wasn't tested. Converged again in cells eight times as large, in r²SCAN at the lower cutoff, 61 barriers moved by 0.10 eV (root mean square; 12% of their mean), and most where the defect rearranges the film widely. Nine more had saddles whose filled level lay over r²SCAN's conduction edge or within 0.3 eV of it, and at least four of those ionised. Even with their electrons kept at the defect, the nine fell by 25% on average (17% in HSE06 at those structures), and two by over 75%. At the same structures, 31 r²SCAN barriers differed in VASP by 0.05 eV (root mean square; 6%). Against the RPA at the same structures, 36 barriers of defects with H were on average 12% lower in r²SCAN, and 7 to 8% in HSE06 and DD-PBE0, while HISS's scattered by 12%. For 24 of bare vacancies, the root mean square difference was 5% in HSE06 and DD-PBE0, 10% in r²SCAN and 14% in HISS. ", "lab_check": "We found no measured barrier or rate that is known to be this defect's, so these values are unchecked. Models of films' anneals and transistors' drift that were built on like calculations have missed their tests against measurements.", "cell": {"atoms": "In48 Ga24 O108", "side_Å": 13.25, "film's_density_g/cm³": 6.44}, "site": "cell 1, site 177 (In3Ga), an O that was chosen at random, apart from its cell's others", "charges": [{"charge": "+2", "start": {"vacant_O_site_in_the_perfect_film": {"its_metals_(and_how_many_O_each_has)": "Ga at 1.94 Å (5 O), In at 2.07 Å (5 O), In at 2.18 Å (7 O), In at 2.51 Å (6 O)", "Bader_charge_e": -1.3, "electron's_potential_energy_over_the_mean_at_O_eV": 0.11}}, "search": "13 relaxations at neighbouring places, 20 NEBs and 20 saddles", "hops": [{"hop": "the vacancy moves", "saddles_on_the_way": 3, "at_the_highest": "a rearrangement on the way", "film's_change": {"furthest_move": "O by 2.02 Å", "move_over_0.5_Å": "5 O, 3 In and 1 Ga", "bonds_broken": "4 In–O and 1 Ga–O", "bonds_made": "4 In–O and 1 Ga–O"}, "saddle": {"its_unstable_mode_moves_most": "In", "moving_O's_metals": "Ga at 1.83 Å (5 O), In at 2.06 Å (6 O), In at 2.27 Å (6 O)", "atoms_within_3.5_Å_of_the_moving_O_xyz": "O 0.00 0.00 0.00; Ga 1.24 1.28 -0.40; In 0.08 -1.89 -0.81; In -2.23 0.22 -0.38; O 0.82 1.77 1.59; O -1.84 -1.79 0.34; O -0.97 -0.68 -2.49; In 0.87 0.00 2.71; O -2.33 0.86 1.69; O 2.98 0.84 0.02; O 1.53 1.12 -2.47; Ga -1.03 2.07 2.15; O 0.81 2.97 -0.95; O 1.77 -1.84 -2.09; Ga -0.03 0.63 -3.39", "imaginary_wavenumber_cm⁻¹": 68}, "end": {"metals_about_the_emptied_site": "In3Ga"}, "end_over_the_start_eV": {"r²SCAN": 0.08, "HSE06": 0.2, "DD-PBE0": 0.22, "HISS": 0.42, "HSE06, relaxed": 0.2}, "barrier_eV": {"r²SCAN": 0.28, "HSE06": 0.27, "DD-PBE0": 0.27, "HISS": 0.28, "HSE06, relaxed": 0.29}, "barrier's_range_across_methods": {"eV": 0.02, "percent_of_their_mean": 6}, "zero-point_change_eV": 0.01, "other_saddles_that_slow_it": [{"over_r²SCAN's_highest_eV": {"r²SCAN": -0.07, "HSE06": 0.0, "DD-PBE0": 0.0, "HISS": 0.09}, "imaginary_wavenumber_cm⁻¹": 82, "zero-point_change_eV": -0.02, "prefactor_THz": {"100 °C": 5.5, "250 °C": 5.2, "400 °C": 5.1}}], "rates": {"100 °C": {"prefactor_THz": 1.4, "log10_of_the_rate_per_second": {"r²SCAN": 8.4, "HSE06": 8.4, "DD-PBE0": 8.4, "HISS": 7.7, "HSE06, relaxed": 8.2}, "range_in_decades": 0.7}, "250 °C": {"prefactor_THz": 1.6, "log10_of_the_rate_per_second": {"r²SCAN": 9.5, "HSE06": 9.5, "DD-PBE0": 9.4, "HISS": 9.0, "HSE06, relaxed": 9.3}, "range_in_decades": 0.4}, "400 °C": {"prefactor_THz": 1.7, "log10_of_the_rate_per_second": {"r²SCAN": 10.1, "HSE06": 10.1, "DD-PBE0": 10.0, "HISS": 9.7, "HSE06, relaxed": 9.9}, "range_in_decades": 0.3}}, "notes": ["In HISS there is little or no barrier back, so the end wouldn't last.", "Its rates count the other saddle given too, while the barrier and the prefactor beside them are those of r²SCAN's highest alone. A height over it is from single points at both saddles, as the search left them, with spin tested only at a narrow gap. Relaxed HSE06 takes HSE06's."]}, {"hop": "the vacancy moves", "saddles_on_the_way": 4, "film's_change": {"furthest_move": "O by 2.57 Å", "move_over_0.5_Å": "5 O, 2 In and 1 Ga", "bonds_broken": "6 In–O and 1 Ga–O", "bonds_made": "5 In–O and 1 Ga–O"}, "saddle": {"its_unstable_mode_moves_most": "O", "moving_O's_metals": "Ga at 1.84 Å (4 O), Ga at 1.89 Å (4 O), In at 2.42 Å (6 O)", "atoms_within_3.5_Å_of_the_moving_O_xyz": "O 0.00 0.00 0.00; Ga 0.11 0.91 1.59; Ga 0.26 1.06 -1.55; In 2.27 -0.81 -0.26; O 1.95 1.39 -0.99; O -0.62 -0.25 -2.52; O 0.38 -0.63 2.63; In -2.34 -0.72 -1.34; O -1.26 2.13 1.36; O 1.52 -2.48 0.76; O -0.59 2.64 -1.71; O -1.58 -2.38 1.49; Ga 0.14 -2.59 1.98; O 1.30 2.04 2.47", "imaginary_wavenumber_cm⁻¹": 79}, "end": {"metals_about_the_emptied_site": "In2Ga2"}, "end_over_the_start_eV": {"r²SCAN": 0.56, "HSE06": 0.51, "DD-PBE0": 0.51, "HISS": 0.53, "HSE06, relaxed": 0.51}, "barrier_eV": {"r²SCAN": 1.07, "HSE06": 0.93, "DD-PBE0": 0.93, "HISS": 0.82, "HSE06, relaxed": 0.95}, "barrier's_range_across_methods": {"eV": 0.25, "percent_of_their_mean": 27}, "zero-point_change_eV": 0.04, "rates": {"100 °C": {"prefactor_THz": 2.1, "log10_of_the_rate_per_second": {"r²SCAN": -2.1, "HSE06": -0.2, "DD-PBE0": -0.2, "HISS": 1.3, "HSE06, relaxed": -0.4}, "range_in_decades": 3.4}, "250 °C": {"prefactor_THz": 2.9, "log10_of_the_rate_per_second": {"r²SCAN": 2.2, "HSE06": 3.5, "DD-PBE0": 3.5, "HISS": 4.6, "HSE06, relaxed": 3.3}, "range_in_decades": 2.4}, "400 °C": {"prefactor_THz": 3.3, "log10_of_the_rate_per_second": {"r²SCAN": 4.5, "HSE06": 5.6, "DD-PBE0": 5.6, "HISS": 6.4, "HSE06, relaxed": 5.4}, "range_in_decades": 1.9}}}, {"hop": "the vacancy moves", "saddles_on_the_way": 4, "film's_change": {"furthest_move": "O by 2.86 Å", "move_over_0.5_Å": "4 O and 2 In", "bonds_broken": "5 In–O and 1 Ga–O", "bonds_made": "5 In–O and 2 Ga–O"}, "saddle": {"its_unstable_mode_moves_most": "O", "moving_O's_metals": "In at 2.00 Å (5 O), In at 2.01 Å (5 O)", "atoms_within_3.5_Å_of_the_moving_O_xyz": "O 0.00 0.00 0.00; In -0.22 -0.51 1.92; In 0.55 1.84 -0.58; O 0.06 1.25 -2.60; Ga 1.58 -2.26 -1.05; O 0.09 -2.10 -2.15; In -1.35 -0.27 -2.67; O 2.29 -1.90 0.66; O -2.46 -1.40 1.27; O 0.33 2.58 1.76; O 2.64 1.70 -0.72; O 1.60 0.09 2.88; In 3.20 0.01 0.95", "imaginary_wavenumber_cm⁻¹": 68}, "end": {"metals_about_the_emptied_site": "In3Ga"}, "end_over_the_start_eV": {"r²SCAN": 0.68, "HSE06": 0.72, "DD-PBE0": 0.73, "HISS": 0.85, "HSE06, relaxed": 0.73}, "barrier_eV": {"r²SCAN": 1.55, "HSE06": 1.62, "DD-PBE0": 1.63, "HISS": 1.82, "HSE06, relaxed": 1.63}, "barrier's_range_across_methods": {"eV": 0.27, "percent_of_their_mean": 16}, "zero-point_change_eV": -0.02, "rates": {"100 °C": {"prefactor_THz": 16.0, "log10_of_the_rate_per_second": {"r²SCAN": -7.8, "HSE06": -8.6, "DD-PBE0": -8.8, "HISS": -11.4, "HSE06, relaxed": -8.9}, "range_in_decades": 3.6}, "250 °C": {"prefactor_THz": 16.0, "log10_of_the_rate_per_second": {"r²SCAN": -1.8, "HSE06": -2.4, "DD-PBE0": -2.5, "HISS": -4.3, "HSE06, relaxed": -2.5}, "range_in_decades": 2.6}, "400 °C": {"prefactor_THz": 16.0, "log10_of_the_rate_per_second": {"r²SCAN": 1.6, "HSE06": 1.1, "DD-PBE0": 1.0, "HISS": -0.4, "HSE06, relaxed": 1.0}, "range_in_decades": 2.0}}}]}, {"charge": "0", "start": {"vacant_O_site_in_the_perfect_film": {"its_metals_(and_how_many_O_each_has)": "Ga at 1.94 Å (5 O), In at 2.07 Å (5 O), In at 2.18 Å (7 O), In at 2.51 Å (6 O)", "Bader_charge_e": -1.3, "electron's_potential_energy_over_the_mean_at_O_eV": 0.11}, "trapped_electrons": {"of_the_highest_filled_level": "In with 3 O has 23% (and gains 0.67 e), In with 5 O has 15% (and gains 0.43 e)", "closest_of_those_metals": "In–In at 2.79 Å, against 3.27 in the perfect film"}}, "search": "14 relaxations at neighbouring places, 13 NEBs and 22 saddles", "ionising": "It can give electrons to the conduction band. In r²SCAN the lowest such way found has its top 0.23 eV over the start. That is only an upper bound, and has no rate, since the band lies well over its true edge at this k-point. That way is lower than any hop that was found at this charge, so in r²SCAN it would probably ionise first.", "hops": [{"hop": "the vacancy moves", "saddles_on_the_way": 2, "film's_change": {"furthest_move": "O by 3.69 Å", "move_over_0.5_Å": "4 O", "bonds_broken": "4 In–O and 1 Ga–O", "bonds_made": "4 In–O and 1 Ga–O"}, "saddle": {"its_unstable_mode_moves_most": "O", "moving_O's_metals": "In at 2.00 Å (5 O), In at 2.01 Å (5 O)", "atoms_within_3.5_Å_of_the_moving_O_xyz": "O 0.00 0.00 0.00; In 0.18 0.14 -1.99; In 1.04 1.04 1.37; O -0.48 0.40 2.61; O 0.90 -2.60 -0.45; O -0.43 2.25 -1.81; In -2.45 -1.43 -0.94; In -2.71 0.08 1.72; O 2.98 -0.54 1.16; O -1.07 -1.48 -2.70; Ga 2.50 -2.09 0.19; O 0.64 3.11 0.78; In -2.39 2.05 -0.99; O -1.45 -2.14 2.18; O 2.08 0.05 -2.73; Ga 1.13 3.09 -1.19", "imaginary_wavenumber_cm⁻¹": 98}, "end": {"trapped_electrons": {"of_the_highest_filled_level": "In with 4 O has 21% (and gains 0.71 e), In with 5 O has 8% (and gains 0.25 e), In with 5 O has 6% (and gains 0.18 e)", "closest_of_those_metals": "In–In at 2.97 Å, against 3.21 in the perfect film"}, "metals_about_the_emptied_site": "In4"}, "end_over_the_start_eV": {"r²SCAN": 1.11, "HSE06": 1.24, "DD-PBE0": 1.27, "HISS": 1.52, "HSE06, relaxed": 1.21}, "barrier_eV": {"r²SCAN": 2.35, "HSE06": 2.44, "DD-PBE0": 2.49, "HISS": 2.72, "HSE06, relaxed": 2.47}, "barrier's_range_across_methods": {"eV": 0.38, "percent_of_their_mean": 15}, "zero-point_change_eV": -0.02, "rates": {"100 °C": {"prefactor_THz": 160.0, "log10_of_the_rate_per_second": {"DD-PBE0": -19.5, "HISS": -22.5}, "range_in_decades": 3.1}, "250 °C": {"prefactor_THz": 170.0, "log10_of_the_rate_per_second": {"DD-PBE0": -9.8, "HISS": -12.0}, "range_in_decades": 2.2}, "400 °C": {"prefactor_THz": 170.0, "log10_of_the_rate_per_second": {"DD-PBE0": -4.4, "HISS": -6.1}, "range_in_decades": 1.7}}, "notes": ["At the saddle, in r²SCAN, HSE06 and relaxed HSE06, the highest filled level lies over the conduction edge or within 0.3 eV of it, so in a larger cell the band may take its electrons."]}]}], "note_on_the_runs": "A run of rough relaxations has up to four, with the time of all and the steps of the longest.", "run_times": ["rough r²SCAN relaxations of a search, in our DFT code, 8 runs (179 atoms): 81 to 499 s each on 8 vCPUs (AMD EPYC).", "rough r²SCAN bands, with their saddles and descents, in our DFT code, 33 runs (179 atoms): 179 to 1,971 s each on 8 vCPUs (AMD EPYC, Intel Xeon).", "r²SCAN saddle search and single point, in our DFT code, 5 runs (179 atoms): 219 to 373 s each on 8 vCPUs (AMD EPYC).", "single points in HSE06, DD-PBE0, HISS, with the search for lower states, in our DFT code, 8 runs (179 atoms): 37 to 94 s each on one H200.", "HSE06 saddle search and single point, in our DFT code, 4 runs (179 atoms): 28 to 36 s each on one H200.", "r²SCAN relaxation and single point, in our DFT code, 4 runs (179 atoms): 226 to 369 s each on 8 vCPUs (AMD EPYC).", "HSE06 relaxation and single point, in our DFT code, 4 runs (179 atoms): 20 to 26 s each on one H200.", "the whole cell's rough r²SCAN force constants, by finite differences, in our DFT code, 6 runs (179 atoms): 183 to 226 s each on one H200.", "the whole cell's rough r²SCAN force constants, by finite differences, in our DFT code (179 atoms): 203 s on one H100.", "single points in r²SCAN, HSE06, DD-PBE0, HISS, with the search for lower states, in our DFT code, 2 runs (179 atoms): 56 to 62 s each on one H100."]}